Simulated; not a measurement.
{"property": "how strain changes a point defect's energies", "host": "germanium", "formula": "Ge", "defect": "Au on a site of Ge", "symbol": "Au_Ge", "method": "Plane-wave PAW DFT, in a supercell of 256 sites with one k-point away from Γ, Gaussian smearing of 0.01 eV and no symmetry, at 0 K and without vibrations, dispersion or spin–orbit coupling. Each charge starts from its own lowest site, structure and spin, which a search of many sites, rebonded shapes and random moves had found in r²SCAN and HSE06, without strain. Other low shapes or spins were tried again here, and any that came lower was taken. HSE06 relaxed the atoms to 0.005 eV/Å without strain, and to 0.01 at each strain of the series. DD-r²SCAN and r²SCAN each moved the atoms again, without strain. Each method has its own lattice and elastic constants, and its cutoff's middle is 390 eV in HSE06, 450 eV in DD-r²SCAN and 450 eV in r²SCAN. DD-r²SCAN is a dielectric-dependent global hybrid on r²SCAN, whose 5.8% of exact exchange is the inverse of r²SCAN's optical permittivity. Each relaxed cell was searched for lower electronic states, with an open shell's net spin held. A strained one starts from the unstrained structure and magnetic order, so another form may come lower under strain. Dipoles come from the stress less the perfect supercell's, averaged over the defect's own symmetry. Charged formation energies have Kumagai and Oba's correction, with r²SCAN's static permittivity and its slope in the strain. Their dipoles take the band edge's own slope, in place of the program's estimated offset.", "known_error": "Against measurements, and as a share of their mean size, HSE06 missed the volumes of 12 dopants in Si, Ge, GaAs and diamond by 20% on average, the pressure shifts of 16 levels in Si, Ge, GaAs and InP by 19%, and the traceless dipoles of 6 defects in Si and diamond by 26%, with every clear sign right. Most of those levels' shifts are largely the band's own. No other host was checked, and so no oxide or nitride.", "definitions": "Strain and stress are positive in tension. The conventional cell's a lies along x and its b in the plane of x and y, and tensors are listed as xx, yy, zz, yz, xz and xy. The elastic dipole is minus the formation energy's slope in the strain, with the atoms' chemical potentials fixed. The relaxation volume is that energy's slope in the pressure, where 1 Å³ is 6.24 meV/GPa. It's the crystal's change of volume at a fixed number of sites. An atom's listed neighbours are only its nearest, and may leave out bonds that are over about a tenth longer. A charged defect's values depend on where its electrons go, and have the Fermi level tied to the valence band's top unless they name the conduction band. Where a strain splits either edge, dipoles and slopes take its mean, while the series takes the highest valence state and the lowest conduction one. Germanium's gap and conduction edge are taken at L, as in the real crystal, though a method can put Γ lower. Under biaxial strain the crystal is a film on the named plane with a free face, and under uniaxial stress a bar along the named direction with free sides, both by linear elasticity. Slopes are for the printed orientation under each equivalent plane or direction. The series takes at each sign the one that lowers the energy most, as if the defect could turn. Each charge is oriented and turned by itself, so the difference of two charges' printed slopes needn't be a level's.", "notes": ["In this host relaxation volumes, and the slopes that follow from them, depend on the supercell's size. In r²SCAN a larger supercell changed 9 of 13 tested states' relaxation volumes in this host by 12 to 36%.", "At the charge +1: Another spin lay close in the search, so the spin is uncertain.", "At the charge 0: Another spin lay close in the search, so the spin is uncertain.", "At the charge -1: Another spin lay close in the search, so the spin is uncertain.", "By the search it can also take the charge -2, at which it wasn't strained."], "host_crystal": {"space_group": "Fd-3m", "a_b_c_Å": {"HSE06": [5.686, 5.686, 5.686], "DD-r²SCAN": [5.667, 5.667, 5.667], "r²SCAN": [5.676, 5.676, 5.676]}, "volume_per_atom_Å3": {"HSE06": 22.98, "DD-r²SCAN": 22.75, "r²SCAN": 22.86}, "bulk_modulus_GPa": {"HSE06": 72, "DD-r²SCAN": 74, "r²SCAN": 72}, "elastic_constants_in_HSE06_GPa": {"C11": 128, "C12": 44, "C44": 68}, "band_gap_eV": {"HSE06": 0.74, "DD-r²SCAN": 0.67, "r²SCAN": 0.43}, "gap_under_pressure_meV_per_GPa": {"HSE06": 50.6, "DD-r²SCAN": 48.3, "r²SCAN": 46.5}, "dipole_to_add_per_unit_charge_for_the_conduction_band_in_HSE06_eV": [3.7, 3.7, 3.7, 0.0, 0.0, 0.0]}, "states": [{"charge": 1, "net_spin_μB": 0, "structure_in_HSE06": {"point_group_within_0.04_Å": "-42m", "in_words": "One Au has 4 Ge at 2.50 Å, and lies on a site of Ge, which in the perfect crystal has 4 neighbours at a mean 2.46 Å.", "nearest_atoms_Å": ["Au 0.00 0.00 0.00", "Ge 1.57 -1.37 -1.37", "Ge -1.57 1.37 -1.37", "Ge -1.57 -1.37 1.37", "Ge 1.57 1.37 1.37"]}, "Bader_charges_and_volumes_in_HSE06": "Au -0.65 e and 28.8 Å³", "elastic_dipole_eV": {"HSE06": [10.1, -2.4, -2.4, 0.0, 0.0, 0.0], "DD-r²SCAN": [9.9, -2.2, -2.2, 0.0, 0.0, 0.0], "r²SCAN": [9.6, -2.0, -2.0, 0.0, 0.0, 0.0]}, "relaxation_volume_Å3": {"HSE06": 3.8, "DD-r²SCAN": 3.9, "r²SCAN": 4.2}, "relaxation_volume_with_the_Fermi_level_at_the_conduction_band_Å3": {"HSE06": 11.9, "DD-r²SCAN": 11.7, "r²SCAN": 11.6}, "slopes_of_the_formation_energy": {"meV_per_%_of_biaxial_strain": {"(0 0 1), (0 1 0)": {"HSE06": -93, "DD-r²SCAN": -92, "r²SCAN": -90}, "(1 0 0)": {"HSE06": 119, "DD-r²SCAN": 113, "r²SCAN": 106}}, "meV_per_%_of_strain_under_uniaxial_stress": {"[1 1 0], [1 -1 0], [1 0 -1], [1 0 1]": {"HSE06": -46, "DD-r²SCAN": -45, "r²SCAN": -44}, "[0 1 1], [0 1 -1]": {"HSE06": 58, "DD-r²SCAN": 55, "r²SCAN": 52}}}}, {"charge": 0, "net_spin_μB": 3, "structure_in_HSE06": {"point_group_within_0.04_Å": "-43m", "in_words": "One Au has 4 Ge at 2.49 Å, and lies on a site of Ge, which in the perfect crystal has 4 neighbours at a mean 2.46 Å. The largest moments, in μB, are 0.48 on Au, 0.22 on Ge, 0.22 on Ge and 0.22 on Ge.", "nearest_atoms_Å": ["Au 0.00 0.00 0.00", "Ge 1.44 -1.44 -1.44", "Ge -1.44 1.44 -1.44", "Ge -1.44 -1.44 1.44", "Ge 1.44 1.44 1.44"]}, "Bader_charges_and_volumes_in_HSE06": "Au -0.65 e and 28.9 Å³", "elastic_dipole_eV": {"HSE06": [2.2, 2.2, 2.2, 0.0, 0.0, 0.0], "DD-r²SCAN": [2.1, 2.1, 2.1, 0.0, 0.0, 0.0], "r²SCAN": [2.1, 2.1, 2.1, 0.0, 0.0, 0.0]}, "relaxation_volume_Å3": {"HSE06": 4.8, "DD-r²SCAN": 4.6, "r²SCAN": 4.7}, "slopes_of_the_formation_energy": {"meV_per_%_of_biaxial_strain": {"(0 0 1), (0 1 0), (1 0 0)": {"HSE06": -28, "DD-r²SCAN": -28, "r²SCAN": -27}}, "meV_per_%_of_strain_under_uniaxial_stress": {"[1 1 0], [1 -1 0], [1 0 -1], [0 1 1], [1 0 1], [0 1 -1]": {"HSE06": -14, "DD-r²SCAN": -14, "r²SCAN": -13}}}}, {"charge": -1, "net_spin_μB": 0, "structure_in_HSE06": {"point_group_within_0.04_Å": "-42m", "in_words": "One Au has 4 Ge at 2.46 Å, and lies on a site of Ge, which in the perfect crystal has 4 neighbours at a mean 2.46 Å.", "nearest_atoms_Å": ["Au 0.00 0.00 0.00", "Ge 1.49 -1.49 -1.26", "Ge -1.49 1.49 -1.26", "Ge -1.49 -1.49 1.26", "Ge 1.49 1.49 1.26"]}, "Bader_charges_and_volumes_in_HSE06": "Au -0.69 e and 28.3 Å³", "elastic_dipole_eV": {"HSE06": [5.9, 5.9, -6.3, 0.0, 0.0, 0.0], "DD-r²SCAN": [5.9, 5.9, -6.2, 0.0, 0.0, 0.0], "r²SCAN": [5.8, 5.8, -5.9, 0.0, 0.0, 0.0]}, "relaxation_volume_Å3": {"HSE06": 4.0, "DD-r²SCAN": 4.1, "r²SCAN": 4.2}, "relaxation_volume_with_the_Fermi_level_at_the_conduction_band_Å3": {"HSE06": -4.1, "DD-r²SCAN": -3.7, "r²SCAN": -3.3}, "slopes_of_the_formation_energy": {"meV_per_%_of_biaxial_strain": {"(0 0 1)": {"HSE06": -161, "DD-r²SCAN": -161, "r²SCAN": -156}, "(0 1 0), (1 0 0)": {"HSE06": 45, "DD-r²SCAN": 44, "r²SCAN": 41}}, "meV_per_%_of_strain_under_uniaxial_stress": {"[1 1 0], [1 -1 0]": {"HSE06": -79, "DD-r²SCAN": -79, "r²SCAN": -77}, "[1 0 -1], [0 1 1], [1 0 1], [0 1 -1]": {"HSE06": 22, "DD-r²SCAN": 21, "r²SCAN": 20}}}}], "levels": [{"transition": "(+1/0)", "notes": ["In r²SCAN it lies outside the gap."], "above_the_valence_band_eV": {"HSE06": 0.07, "DD-r²SCAN": 0.04, "r²SCAN": -0.01}, "growth_of_its_distance_from_the_valence_band_meV_per_GPa": {"HSE06": 6, "DD-r²SCAN": 4, "r²SCAN": 3}, "growth_of_its_distance_from_the_conduction_band_meV_per_GPa": {"HSE06": 44, "DD-r²SCAN": 44, "r²SCAN": 43}}, {"transition": "(0/-1)", "above_the_valence_band_eV": {"HSE06": 0.25, "DD-r²SCAN": 0.25, "r²SCAN": 0.16}, "growth_of_its_distance_from_the_valence_band_meV_per_GPa": {"HSE06": -5, "DD-r²SCAN": -3, "r²SCAN": -3}, "growth_of_its_distance_from_the_conduction_band_meV_per_GPa": {"HSE06": 56, "DD-r²SCAN": 52, "r²SCAN": 50}}], "agreement_of_the_methods": "Each of the defect's volumes and slopes has 3 methods. Of the 19 that aren't close to zero, they agree on every sign, and their range is a median 5% of the largest size. They agree on the order of the charges' volumes.", "series_in_HSE06": {"hydrostatic_pressure": {"volume_change_%": [-1.5, 0.0, 1.5], "pressure_GPa": [1.13, 0.0, -1.04], "band_gap_eV": [0.796, 0.74, 0.686], "charge_+1": {"change_in_formation_energy_meV": [25, 0, -25], "the_same_at_the_conduction_band_meV": [81, 0, -80], "mean_distance_from_Au_to_its_4_nearest_Ge_Å": [2.485, 2.495, 2.508]}, "charge_0": {"change_in_formation_energy_meV": [33, 0, -33], "mean_distance_from_Au_to_its_4_nearest_Ge_Å": [2.479, 2.491, 2.504]}, "charge_-1": {"change_in_formation_energy_meV": [26, 0, -28], "mean_distance_from_Au_to_its_4_nearest_Ge_Å": [2.447, 2.457, 2.466]}, "(+1/0)_above_the_valence_band_eV": [0.074, 0.066, 0.058], "(0/-1)_above_the_valence_band_eV": [0.245, 0.252, 0.257]}, "biaxial_strain_on_(0 0 1)_unless_another_is_named": {"strain_%": [-2.0, -1.0, 0.0, 1.0, 2.0], "stress_GPa": [-3.05, -1.47, 0.0, 1.36, 2.62], "volume_change_per_unit_strain": 1.3, "band_gap_eV": [0.715, 0.735, 0.74, 0.598, 0.45], "rise_of_the_valence_top_beyond_its_mean_slope_meV": [101, 48, 0, 91, 179], "what_spin–orbit_coupling_would_add_to_that_rise_meV": [1, 0, 0, -35, -54], "charge_+1": {"plane": ["(1 0 0)", "(1 0 0)", null, "(0 0 1)", "(0 0 1)"], "change_in_formation_energy_meV": [-196, -86, 0, -7, -27], "the_same_at_the_conduction_band_meV": [-222, -91, 0, -149, -318], "mean_distance_from_Au_to_its_4_nearest_Ge_Å": [2.477, 2.486, 2.495, 2.504, 2.513]}, "charge_0": {"change_in_formation_energy_meV": [35, 23, 0, -34, -79], "mean_distance_from_Au_to_its_4_nearest_Ge_Å": [2.473, 2.482, 2.491, 2.501, 2.511]}, "charge_-1": {"plane": ["(0 1 0)", "(0 1 0)", null, "(0 0 1)", "(0 0 1)"], "change_in_formation_energy_meV": [-222, -101, 0, -249, -490], "mean_distance_from_Au_to_its_4_nearest_Ge_Å": [2.44, 2.448, 2.457, 2.465, 2.473]}, "(+1/0)_above_the_valence_band_eV": [0.297, 0.175, 0.066, 0.039, 0.014], "(0/-1)_above_the_valence_band_eV": [-0.005, 0.128, 0.252, 0.036, -0.16], "notes": ["At -2%, -1%, +1% and +2%, the two levels of the charge 0 are in reverse order, so it isn't stable at any Fermi level there.", "At -2% and +2%, (0/-1) lies in the valence band, so the charge 0 isn't stable in the gap there, though the supercell holds it."]}, "uniaxial_stress_along_[1 1 0]_unless_another_is_named": {"strain_%": [-1.0, 0.0, 1.0], "stress_GPa": [-1.42, 0.0, 1.35], "volume_change_per_unit_strain": 0.64, "band_gap_eV": [0.639, 0.74, 0.616], "rise_of_the_valence_top_beyond_its_mean_slope_meV": [68, 0, 44], "what_spin–orbit_coupling_would_add_to_that_rise_meV": [-27, 0, -12], "charge_+1": {"direction": ["[0 1 1]", null, "[1 1 0]"], "change_in_formation_energy_meV": [3, 0, -26], "the_same_at_the_conduction_band_meV": [-98, 0, -151], "mean_distance_from_Au_to_its_4_nearest_Ge_Å": [2.491, 2.495, 2.5]}, "charge_0": {"change_in_formation_energy_meV": [11, 0, -16], "mean_distance_from_Au_to_its_4_nearest_Ge_Å": [2.487, 2.491, 2.496]}, "charge_-1": {"direction": ["[1 0 -1]", null, "[1 1 0]"], "change_in_formation_energy_meV": [-108, 0, -121], "mean_distance_from_Au_to_its_4_nearest_Ge_Å": [2.453, 2.457, 2.461]}, "(+1/0)_above_the_valence_band_eV": [0.074, 0.066, 0.076], "(0/-1)_above_the_valence_band_eV": [0.132, 0.252, 0.147]}}, "run_times": ["r²SCAN relaxation and search for lower states of the perfect supercell, in the DFT code (256 atoms): 252 s on 32 vCPUs (AMD EPYC).", "r²SCAN relaxation, in the DFT code, 2 runs (256 atoms): 412 to 799 s each on 16 vCPUs (AMD EPYC 9755).", "r²SCAN relaxation, in the DFT code, 4 runs (256 atoms): 421 to 950 s each on 32 vCPUs (AMD EPYC 9755).", "HSE06 relaxation and search for lower states of the perfect supercell, in the DFT code (256 atoms): 84 s on one H200.", "HSE06 relaxation, in the DFT code, 6 runs (256 atoms): 29 to 64 s each on one H100.", "HSE06 relaxation and search for lower states, in the DFT code, 3 runs (256 atoms): 108 to 132 s each on one H100.", "HSE06 relaxations and searches for lower states under strain of the perfect supercell, in the DFT code, 7 runs (256 atoms): 146 to 286 s each on one H200.", "HSE06 relaxations and searches for lower states under strain, in the DFT code, 3 runs (256 atoms): 649 to 805 s each on one H100.", "DD-r²SCAN relaxation and search for lower states of the perfect supercell, in the DFT code (256 atoms): 108 s on one H200.", "DD-r²SCAN relaxation and search for lower states, in the DFT code, 3 runs (256 atoms): 136 to 167 s each on one H100.", "r²SCAN relaxation and search for lower states, in the DFT code, 3 runs (256 atoms): 911 to 1,229 s each on 32 vCPUs (AMD EPYC 9755)."]}